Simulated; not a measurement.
{"series": "Pairs of Si on a site of Ga with a defect on a site of P in zinc-blende GaP, at the charge 0", "what_changes": "the partner", "about": "These values are gathered from the members' own records, and the series may have further members that aren't given here. A pair of members is compared in the methods that have both. The methods disagree on it if two put it in opposite orders, each by more than any stated margin, and it's otherwise too close to tell if one is within that margin. Signs are counted likewise. A percentage is null where the mean size is within the margin. Agreement between methods doesn't show that they're right.", "quantities": [{"quantity": "the relaxation volume, in Å³", "methods_and_checks": ["Plane-wave PAW DFT, from supercells' stresses, with each method on its own lattice. Against measurements, and as a share of their mean size, HSE06 missed the volumes of 12 dopants in Si, Ge, GaAs and diamond by 20% on average, the pressure shifts of 16 levels in Si, Ge, GaAs and InP by 19%, and the traceless dipoles of 6 defects in Si and diamond by 26%, with every clear sign right. Most of those levels' shifts are largely the band's own. No other host was checked, and so no oxide or nitride."], "members": [{"member": "N on a site of P", "HSE06": -24.5, "DD-r²SCAN": -23.6, "r²SCAN": -23.2}, {"member": "O on a site of P", "HSE06": -17.5, "DD-r²SCAN": -16.9, "r²SCAN": -16.8}, {"member": "Te on a site of P", "HSE06": 12.0, "DD-r²SCAN": 12.7, "r²SCAN": 13.0}, {"member": "a vacancy of P", "HSE06": -14.9, "DD-r²SCAN": -14.4, "r²SCAN": -14.5}], "agreement": {"margin": 0.7, "all methods": {"on_each_member's_sign": {"agree": 4, "disagree": 0}, "on_each_pair's_order": {"agree": 6, "disagree": 0}}, "DD-r²SCAN against HSE06": {"on_each_member's_sign": {"agree": 4, "disagree": 0}, "on_each_pair's_order": {"agree": 6, "disagree": 0}, "mean_difference": 0.675, "mean_absolute_difference_as_percent_of_the_mean_size": 3.9, "mean_absolute_difference_in_changes_between_members_as_percent_of_their_mean_size": 1.2}, "r²SCAN against HSE06": {"on_each_member's_sign": {"agree": 4, "disagree": 0}, "on_each_pair's_order": {"agree": 6, "disagree": 0}, "mean_difference": 0.85, "mean_absolute_difference_as_percent_of_the_mean_size": 4.9, "mean_absolute_difference_in_changes_between_members_as_percent_of_their_mean_size": 2.7}}}]}